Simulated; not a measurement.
{"material": "Im-3 IrAs₃(110) on F-43m ZnTe(110)", "family": "junctions of semiconductors and insulators", "design": {"substrate": "ZnTe", "film": "IrAs3", "fit": 1}, "method": "One abrupt interface between two stoichiometric slabs in vacuum, at 0 K, with the film strained to the substrate. Indices are on the axes of each space group's standard setting. Each crystal was relaxed beforehand in r²SCAN+rVV10 in VASP. The learned potential PET-MAD ranked its faces and endings, and with D3 chose the arrangement, and but for magnetic metals and some other magnets set the film's thinning and inner displacements and each slab's far face, which DFT holds as they are. r²SCAN+rVV10 in our DFT code (PAW, 480 eV, dipole correction) relaxed up to 6 Å on each side of the interface, and the same atoms of each slab alone, for up to three pairs of endings. The values are those of the pair with the highest work of separation less the cost of its two cuts, which is the potential's less what the bare slabs gain in DFT. Band edges are those of the unstrained bulk crystals in HSE06, plus any spin–orbit shift from r²SCAN in VASP, lined up by the atoms' potentials in each slab's middle, and followed to the interface along any field there.", "check_against_measurements": {"summary": "The valence offsets were compared with published measurements on 103 pairs, whatever face was measured, and the conduction offsets on 40, many of them derived from measured gaps. They were 0.91 and 0.93 eV off (root mean square). Half of the valence offsets were within 0.38 eV, but 19 missed by over 1 eV, and the worst by 3.9 eV. Sorted afterwards, those with a face that is said to be made neutral by a partly filled plane, or with a warning of a field, did no better than predicting no change, and those with a gap of over 6 eV were about 1.2 eV off. The work and the dipole are unchecked. About a fifth of the library was added after this comparison: most of its magnets, ordered alloys and semimetals, every crystal of over 24 atoms, and those with Pr, Nd or a noble gas.", "properties": {"valence offset": {"bar": "missed, with a mean error in a change of 0.92 eV, against a bar of 0.35 and 1.76 for predicting no change", "least_change_taken_as_resolved": "0.95 eV"}, "conduction offset": {"bar": "missed, with a mean error in a change of 0.70 eV, against a bar of 0.35 and 1.42 for predicting no change", "least_change_taken_as_resolved": "0.95 eV"}}}, "known_limit": "Our DFT code often warns that a k-mesh, which is shifted off Γ, lacks the crystal's symmetry. For 107 bulk crystals with that warning, the HSE06 gaps were within 0.1 eV of VASP's. Its effect on the slabs is untested.", "warnings": ["Nothing tests how far the two crystals would react in time, or whether this interface could be grown. Other faces, endings or oxygen contents can give very different values."], "caution": "Some of these results are doubtful; see the notes after them.", "substrate": {"formula": "ZnTe", "space_group": "F-43m", "lattice_lengths_A": [6.085, 6.085, 6.085], "face": "(110)", "cells_in_the_ending": 1, "outer_planes_before_relaxing": "ZnTe, ZnTe at 2.2 Å", "on_the_relaxed_bare_face": "each element's outermost atom lies at a depth of 0.0 Å for Te and 0.7 Å for Zn", "hse06_gap_eV": 2.03, "r2scan_rvv10_gap_without_spin_orbit_coupling_eV": 1.83, "spin_orbit_coupling_included": true, "bare_ionisation_energy_eV": 5.37, "bare_electron_affinity_eV": 3.34}, "film": {"formula": "IrAs3", "space_group": "Im-3", "lattice_lengths_A": [8.492, 8.492, 8.492], "face": "(110)", "cells_in_the_ending": 1, "outer_planes_before_relaxing": "Ir, As₂ at 0.9 Å, As at 1.2 Å, As₂ at 2.1 Å (the cut goes through a plane of Ir₂, and leaves it partly filled, with Ir)", "on_the_relaxed_bare_face": "each element's outermost atom lies at a depth of 0.0 Å for Ir and 0.5 Å for As", "note": "The lattice lengths are the unstrained crystal's, and the bare levels the strained film's.", "hse06_gap_eV": 0.73, "r2scan_rvv10_gap_without_spin_orbit_coupling_eV": 0.4, "spin_orbit_coupling_included": true, "bare_ionisation_energy_eV": 4.12, "bare_electron_affinity_eV": 3.39}, "fit": "1 cell of IrAs₃(110) on 2 of ZnTe(110), with [1-1-1] along [1-1-2], in 52.4 Å² and 100 atoms; the film is strained by +1.3% and +1.3% in the plane and −0.7% along its normal", "values": {"valence_offset_eV": 1.16, "conduction_offset_eV": -0.15, "work_of_separation_J_per_m2": 1.02, "shortest_distance_across_A": 2.55, "interface_dipole_eV": -0.09, "alignment": "between types I and II, as the two conduction edges are nearly level"}, "standard_errors": {}, "definitions": {"valence_offset_eV": "The film's valence edge less the substrate's.", "conduction_offset_eV": "The film's conduction edge less the substrate's.", "work_of_separation_J_per_m2": "The energy to part the interface into two relaxed slabs, with the film still strained.", "shortest_distance_across_A": "The shortest distance between an atom of the substrate and one of the film.", "interface_dipole_eV": "How far joining raises the film's levels against the substrate's, from where a common vacuum level puts them."}, "search": ["the learned potential PET-MAD, with D3's dispersion, relaxed 32 placings of 2 pairs of endings, and has a work of separation of 1.10 J/m² for this one", "ZnTe ends, before relaxing and in one cell of its face, in ZnTe, ZnTe at 2.2 Å", "IrAs₃ ends, before relaxing and in one cell of its face, in Ir, As₂ at 0.9 Å, As at 1.2 Å, As₂ at 2.1 Å (the cut goes through a plane of Ir₂, and leaves it partly filled, with Ir)"], "other_endings": ["in the same DFT with IrAs₃ ending in IrAs, As₂ at 0.9 Å, As at 1.8 Å, As₂ at 2.1 Å (the cut goes through a plane of Ir₂As₂, and leaves it partly filled, with IrAs), which ranks 0.26 J/m² behind: valence offset +1.43 eV, conduction offset +0.12 eV, dipole +0.47 eV and work of separation 0.91 J/m², with a bare ionisation energy of 4.41 eV for IrAs₃ and As–Zn nearest across (its joined cell's furthest atom, of As, moved 1.16 Å; less sure, for states deep in a bare slab's gap)"], "bonding": "shortest distance across 2.55 Å (Ir–Zn, the film's atom first); contacts within 1.17 times their covalent radii and 0.7 Å of both atoms' shortest: Ir–Zn 3.8 per nm² at 2.55–2.68 Å, As–Zn 5.7 per nm² at 2.56–2.81 Å, Ir–Te 1.9 per nm² at 2.61 Å, As–Te 3.8 per nm² at 2.68–2.75 Å", "structure": {"cell_A": [[4.303, 6.085, 0.0], [-4.303, 6.085, 0.0], [0.0, 0.0, 56.0]], "symbols": "Zn Te Zn Te Zn Te Zn Te Zn Te Zn Te Zn Te Zn Te Zn Te Zn Te Zn Te Zn Te Zn Te Zn Te Zn Te Zn Te Zn Te Zn Te Ir As As As As As As Ir Ir As As As As As As Ir Ir As As As As As As Ir Ir As As As As As As Ir Ir As As As As As As Ir Ir As As As As As As Ir Ir As As As As As As Ir Ir As As As As As As Ir", "substrate_atoms": 36, "positions_from_the_learned_potential_A": [[-0.01, 11.7, 7.76], [2.15, 4.4, 7.03], [2.15, 3.06, 9.29], [-0.0, 1.53, 9.4], [0.0, 6.07, 11.55], [2.15, 4.55, 11.5], [2.15, 3.04, 13.67], [0.0, 1.52, 13.67], [0.0, 0.0, 15.82], [2.15, 4.56, 15.82], [2.15, 3.04, 17.97], [-0.0, 1.52, 17.97], [4.3, 6.09, 20.1], [2.16, 4.57, 20.11], [-2.1, 9.1, 22.22], [-0.01, 1.57, 22.23], [0.01, 12.13, 24.26], [2.16, 4.6, 24.33], [-0.01, 5.62, 7.76], [-2.15, 4.4, 7.03], [-2.15, 3.06, 9.29], [-0.0, 7.61, 9.4], [0.0, 12.16, 11.55], [-2.15, 4.55, 11.5], [-2.15, 3.04, 13.67], [0.0, 7.61, 13.67], [0.0, 6.09, 15.82], [-2.15, 4.56, 15.82], [-2.15, 3.04, 17.97], [0.0, 7.61, 17.97], [0.02, 6.12, 20.15], [-2.15, 4.6, 20.09], [2.05, 9.04, 22.09], [-0.03, 7.5, 22.42], [0.44, 6.58, 25.15], [-2.18, 4.36, 24.4], [2.15, 6.64, 48.97], [3.03, 4.53, 48.46], [-3.15, 4.94, 48.41], [-0.04, 6.77, 48.14], [3.02, 7.64, 47.09], [-3.12, 7.42, 47.17], [-0.07, 4.93, 46.41], [-2.24, 3.71, 46.34], [2.09, 3.63, 46.35], [-0.05, 8.54, 46.29], [-3.16, 5.71, 45.34], [2.96, 5.7, 45.38], [-0.08, 6.76, 44.56], [1.22, 2.76, 44.22], [-1.38, 2.77, 44.2], [-2.23, 6.69, 43.34], [2.07, 6.69, 43.34], [-1.38, 4.54, 42.48], [1.23, 4.54, 42.48], [-0.08, 0.56, 42.14], [-1.32, 7.63, 41.27], [1.17, 7.62, 41.26], [-0.08, 10.96, 40.4], [2.07, 3.65, 40.36], [-2.23, 3.65, 40.36], [-0.08, 2.43, 40.32], [1.16, 5.75, 39.45], [-1.33, 5.77, 39.46], [-0.08, 0.66, 38.58], [1.22, 8.84, 38.24], [-1.39, 8.85, 38.23], [2.07, 6.69, 37.38], [-2.23, 6.69, 37.38], [2.92, 4.54, 36.52], [-3.07, 4.54, 36.52], [-0.08, 6.64, 36.18], [2.98, 7.63, 35.31], [-3.13, 7.62, 35.3], [-0.08, 4.87, 34.43], [-2.23, 3.65, 34.4], [2.07, 3.65, 34.4], [-0.08, 8.51, 34.36], [-3.14, 5.75, 33.49], [2.98, 5.77, 33.5], [-0.08, 6.74, 32.62], [1.22, 2.76, 32.28], [-1.39, 2.76, 32.27], [-2.23, 6.69, 31.42], [2.07, 6.69, 31.42], [-1.39, 4.53, 30.56], [1.22, 4.54, 30.57], [-0.08, 0.56, 30.22], [-1.31, 7.67, 29.39], [1.16, 7.64, 29.37], [-0.06, 10.96, 28.51], [2.07, 3.68, 28.45], [-2.24, 3.63, 28.42], [-0.07, 2.43, 28.4], [1.21, 5.81, 27.59], [-1.28, 5.78, 27.65], [-0.0, 0.62, 26.72], [1.18, 8.81, 26.24], [-1.44, 8.89, 26.3], [-2.07, 6.69, 25.62]], "relaxed_positions_A": [[-0.01, 11.7, 7.76], [2.15, 4.4, 7.03], [2.15, 3.06, 9.29], [-0.0, 1.53, 9.4], [0.0, 6.07, 11.55], [2.15, 4.55, 11.5], [2.15, 3.04, 13.67], [0.0, 1.52, 13.67], [0.0, 0.0, 15.82], [2.15, 4.56, 15.82], [2.15, 3.04, 17.97], [0.0, 1.52, 17.97], [4.34, 6.09, 20.12], [2.21, 4.55, 20.12], [-1.99, 9.08, 22.23], [0.08, 1.55, 22.26], [0.02, 12.07, 24.29], [2.15, 4.59, 24.33], [-0.01, 5.62, 7.76], [-2.15, 4.4, 7.03], [-2.15, 3.06, 9.29], [-0.0, 7.61, 9.4], [0.0, 12.16, 11.55], [-2.15, 4.55, 11.5], [-2.15, 3.04, 13.67], [0.0, 7.61, 13.67], [0.0, 6.09, 15.82], [-2.15, 4.56, 15.82], [-2.15, 3.04, 17.97], [0.0, 7.61, 17.97], [0.09, 6.13, 20.14], [-2.08, 4.62, 20.08], [2.17, 9.09, 22.1], [0.12, 7.54, 22.35], [0.34, 6.66, 25.06], [-2.07, 4.4, 24.44], [2.05, 6.6, 49.03], [2.93, 4.49, 48.53], [-3.25, 4.9, 48.47], [-0.14, 6.73, 48.21], [2.92, 7.6, 47.15], [-3.23, 7.38, 47.23], [-0.17, 4.89, 46.48], [-2.34, 3.67, 46.4], [1.98, 3.59, 46.41], [-0.15, 8.5, 46.35], [-3.26, 5.68, 45.4], [2.86, 5.66, 45.44], [-0.18, 6.72, 44.62], [1.12, 2.72, 44.28], [-1.48, 2.73, 44.26], [-2.34, 6.65, 43.4], [1.97, 6.65, 43.4], [-1.48, 4.5, 42.54], [1.13, 4.5, 42.54], [-0.18, 0.52, 42.2], [-1.42, 7.6, 41.33], [1.07, 7.58, 41.32], [-0.18, 10.92, 40.46], [1.97, 3.61, 40.42], [-2.33, 3.61, 40.42], [-0.18, 2.39, 40.38], [1.06, 5.71, 39.51], [-1.43, 5.73, 39.52], [-0.19, 0.62, 38.64], [1.12, 8.8, 38.3], [-1.49, 8.81, 38.3], [1.97, 6.65, 37.44], [-2.33, 6.65, 37.44], [2.82, 4.5, 36.58], [-3.17, 4.5, 36.58], [-0.18, 6.6, 36.24], [2.88, 7.6, 35.37], [-3.24, 7.58, 35.36], [-0.18, 4.84, 34.49], [-2.33, 3.61, 34.46], [1.97, 3.61, 34.46], [-0.18, 8.47, 34.42], [-3.25, 5.71, 33.55], [2.87, 5.73, 33.56], [-0.19, 6.7, 32.68], [1.12, 2.72, 32.34], [-1.49, 2.72, 32.33], [-2.34, 6.65, 31.48], [1.97, 6.65, 31.48], [-1.5, 4.49, 30.61], [1.12, 4.5, 30.61], [-0.18, 0.52, 30.27], [-1.42, 7.64, 29.44], [1.06, 7.59, 29.39], [-0.17, 10.91, 28.54], [1.97, 3.64, 28.49], [-2.33, 3.59, 28.47], [-0.17, 2.38, 28.43], [1.09, 5.76, 27.61], [-1.38, 5.74, 27.74], [-0.05, 0.56, 26.77], [1.1, 8.85, 26.24], [-1.5, 8.89, 26.32], [-2.12, 6.68, 25.7]], "largest_force_eV_per_A": 0.048}, "notes_on_the_results": {"warnings": ["Alone, the slab of IrAs₃ has states deep in its gap, as a face that isn't fully reconstructed does. Its bare levels, the dipole and the work may therefore be far from a real surface's, and so may the line-up where the crystals hardly bond."]}, "run_times": ["structure search with the learned potential PET-MAD and D3 (100 atoms): 348 s on 16 vCPUs (AMD EPYC).", "r²SCAN+rVV10 potentials and edges of a bulk crystal in our DFT code, 2 runs (2 to 16 atoms): 4 to 7 s each on 16 vCPUs (AMD EPYC).", "HSE06 band edges of a bulk crystal in our DFT code, 2 runs (2 to 16 atoms): 26 to 31 s each on 16 vCPUs (AMD EPYC, Intel Xeon).", "r²SCAN+rVV10 relaxation of a slab in our DFT code, 5 runs (36 to 100 atoms): 16 to 503 s each on 16 vCPUs (Intel Xeon).", "r²SCAN+rVV10 single point of a slab in our DFT code, 5 runs (36 to 100 atoms): 39 to 392 s each on 16 vCPUs (Intel Xeon)."]}